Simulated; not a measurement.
{"reaction": "Ru(tmm)(CO)2 + HF → RuH(tmm)F(CO)2", "what": "Oxidative addition in the gas: the metal inserts into the F–H bond of HF.", "abbreviations": {"tmm": "trimethylenemethane, C4H6"}, "about": "One reaction of two uncharged molecules in the gas. The first is a precursor for atomic layer or chemical vapour deposition, a fragment of one or the product of its earlier exchanges, and the other a co-reactant, etchant, by-product or radical that it may meet. Such reactions run where doses overlap, and are only analogues of those on a surface. The reaction was listed by rule, so the same pair may react faster in another way, and its molecules may never have been made. Each is taken as a monomer, though some, such as BH3 and many of Al's, dimerise. Formulas show which atoms are joined, and no multiple bonds.", "method": {"program": "PySCF 2.15.1, in Gaussian basis sets with density fitting. Elements beyond Kr have scalar-relativistic core potentials, and lighter ones no relativity.", "search": "The learned potential OrbMol-v2 searched each molecule's shapes, conformers and spins. It sought the path from random guesses with the bonds half made, and by drawing the free molecules together, and followed each saddle down on both sides. Isomers of one complex are taken to interconvert freely.", "structures": "The lowest few forms of each molecule and the lowest path's saddles were relaxed in ωB97X-D3(BJ), in def2-TZVP with def2-SVP on C and H. So were that path's intermediates, and the reactants' complex and the deepest one where the potential binds them by over 34 kJ/mol, in one whole spin. That functional also gave the harmonic vibrations (by finite differences), the dipoles, the Mayer bond orders and the Hirshfeld charges, whose free atoms are spherical, spin-restricted Hartree–Fock ones."}, "no_result": "No minimum was found in which RuH(tmm)F(CO)2 stays as it's written. In ωB97X-D3(BJ) the lowest of its 2 starts relaxed to a form in which a new C–H bond has formed and a ligand has left the Ru. So no path was sought.", "run_times": ["search over shapes, conformers and spins, with the learned potential OrbMol-v2, 3 runs (2 to 17 atoms): 12 to 97 s each on 4 vCPUs (AMD EPYC).", "ωB97X-D3(BJ) relaxations and vibrations, and single points in four functionals, in PySCF, 2 runs (15 to 17 atoms): 816 to 1,134 s each on 8 vCPUs (AMD EPYC).", "ωB97X-D3(BJ) relaxations and vibrations, and single points in four functionals, in PySCF (2 atoms): 10 s on 4 vCPUs (AMD EPYC)."]}